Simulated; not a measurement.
{"formula": "CsOsF8", "space_group": "P4/nmm", "property": "magnetic ground state among collinear orders", "method": {"name": "r²SCAN", "program": "dft", "known_error": "On insulators without a U in our tests, it told rightly whether a magnet has a net moment or is an antiferromagnet in 124 of 135, missed measured ordered moments by 0.4 μB on average, and gave an order to 9 of 22 that really have none. Its competing phases and elements may have used any of our builds. Put on one zero, their energies agreed within 0.13 meV per atom in nine of ten, but about one magnetic run in fifty ended in another state."}, "notes": ["The moments are spins alone, and a site's is that within a sphere whose radius is about 0.4 of its atom's shortest bond. That holds only a third to three quarters of a 4d or 5d ion's spin.", "A label such as F1 counts that element's sites, in the structure's order.", "The values with spin–orbit coupling rest on a further run, with no atom moved and the spins started along c. All the others leave it out.", "The magnetic orders were compared without spin–orbit coupling, which is strong on Os, and can change which is lowest."], "caution": "Some of these results are doubtful; see the notes after them.", "structure": {"origin_choice": 2, "cell": {"a": 7.862, "c": 5.094}, "sites": [["Cs", "2a", 0.75, 0.25, 0], ["Os", "2c", 0.25, 0.25, 0.3839], ["F", "8i", 0.25, 0.0449, 0.5799], ["F", "8j", 0.1054, 0.1054, 0.1823]], "relaxed_in": "r²SCAN", "starting_structure": "a guess, made by putting other elements into another crystal's structure, and relaxing or resizing it with learned potentials"}, "values": {"magnetic_order": "antiferromagnetic", "kind_of_order_is_decided_in_this_method": true, "net_moment_μB_per_formula_unit": 0.0, "site_moments_μB": {"Os": [0.48, -0.48], "F1": [0.03, -0.03]}, "with_spin_orbit": {"sizes_of_spin_moments_μB": {"Os": 0.47}}, "without_it_on_the_same_k_points": {"sizes_of_spin_moments_μB": {"Os": 0.48}}, "list_of_orders": [{"order": "the ground state's order (spins opposed in all of the Os–Os pairs at 5.09 Å and none at 5.68 Å)", "energy_meV_per_magnetic_atom": -1.7}, {"order": "spins opposed in all of the Os–Os pairs at 5.09 Å and half at 5.68 Å", "energy_meV_per_magnetic_atom": -1.7}, {"order": "spins opposed in all of the Os–Os pairs at 5.09 Å and all at 5.68 Å", "energy_meV_per_magnetic_atom": -1.6}, {"order": "parallel spins", "energy_meV_per_magnetic_atom": 0}]}, "ground_state": {"method": "r²SCAN", "program": "dft", "energy_above_hull_meV_per_atom": 0}, "notes_on_the_results": {"notes": ["By their coarse meshes of k-points, the list's energies can be several meV off.", "Spins are opposed in all of the Os–Os pairs at 5.09 Å and in none at 5.68 Å. The spins form (001) layers 1.2 to 3.9 Å apart, two up and two down.", "This is the lowest state found from seven collinear starts. The list's distances and energies, per Os, are from rougher runs with fewer k-points, on the structure relaxed from parallel spins. With the full k-points, and relaxed only where that promised a gain, this state lies 1.7 meV per Os below parallel spins. Relaxing this order promised next to no gain, so its structure is the one to which the parallel start relaxed. The list leaves out further states, from 0.0 up.", "Without a U, the gap in r²SCAN of a compound with moments on an open d shell can be several times too narrow."]}}